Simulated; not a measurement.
{"property": "segregation of a dopant, solute or vacancy to a planar fault", "host": "RuAl", "host_structure": "B2", "fault": "antiphase boundary on (1 1 0), with a shift of 1/2[1 -1 1]", "guest": "Si on a site of Ru", "series": ["Guests on sites of Ru at the antiphase boundary on (1 1 0), with a shift of 1/2[1 -1 1] in B2 RuAl"], "definition": "A segregation energy is that of the cell with the guest at a site, less that with it at the reference, 11.6 Å from the fault's middle. A negative one means that the fault binds the guest. As the clean fault relaxed, its two sides moved 0.6 Å sideways from the ideal structure's.", "method": "r²SCAN, with plane waves and PAW, in a fixed periodic cell of 132 sites, in which the faults lie 23 Å apart and the guest 8.4 Å from its images. The learned potential PET-MAD, which knows no charge, relaxed 15 starts, with the guest or its neighbours pushed off each site. r²SCAN relaxed every atom, from each ideal site, keeping each start's symmetry. The plane waves faded out smoothly about a cutoff of 450 eV, with Gaussian smearing of 0.2 eV, and energies are taken to zero width. It was relaxed on 3×3×1 k-points, and its energy is on 9×8×2. The DFT code's search for lower electronic states ran on each final structure, on the coarser mesh, and included magnetic ones. PBEsol and RPBE repeated the main sites as single points on r²SCAN's structures, at 360 and 360 eV. The structures were scaled by 0.998 for PBEsol and 1.013 for RPBE, which brings the pure host to that functional's own volume. There is no spin–orbit coupling, and no vibration or temperature. Neighbours are listed out to 3.15 Å, or to 1.22 times the nearest one's distance if that is more.", "known_errors": "These segregation energies haven't been checked against measurements. Wider or longer cells, or denser k-meshes, moved the energies of ten substitutional solutes in nonmagnetic elemental metals by 0.005 eV (5%) on average, and at most by 0.02. Larger cells weren't tried in compounds. A search with three times the starts and no symmetry changed one of 13 cases drawn at random, none of them an interstitial, by over 0.01 eV. That was Ni in TiN, by 0.06, which can leave its site in several directions. A metal's expansion is an estimate, corrected by the finer mesh's stress and a guessed stiffness, and can differ by 0.05 Å from its relaxed structure's.", "doubts": ["Some of these results are doubtful; see the notes after them."], "segregation_energy_on_the_site_nearest_the_fault's_middle_eV": {"r2SCAN": -0.143, "PBEsol": -0.206, "RPBE": -0.198}, "agreement": "The methods agree on the sign. They span 0.063, or 35% of their mean size.", "sites": [{"height_ang": -0.97, "segregation_energy_eV": {"r2SCAN": -0.143, "PBEsol": -0.206, "RPBE": -0.198}, "r2SCAN": {"without_the_guest": {"neighbours_ang": "2 Al at 2.578, 2 Al at 2.598, 2 Ru at 2.627, 2 Al at 2.670, 1 Al at 2.761, 2 Ru at 2.983, 1 Ru at 3.026, 1 Ru at 3.058"}, "neighbours_ang": "2 Ru at 2.532, 1 Al at 2.599, 1 Al at 2.605, 2 Al at 2.735, 2 Al at 2.739, 1 Ru at 2.749, 1 Al at 2.953, 1 Ru at 2.969, 1 Ru at 3.026, 1 Ru at 3.050", "move_off_the_site_ang": 0.14, "bader_charge_e": -0.65, "segregation_on_the_coarser_mesh_eV": -0.052}}, {"height_ang": -3.16, "segregation_energy_eV": {"r2SCAN": 0.418, "PBEsol": 0.332, "RPBE": 0.327}, "r2SCAN": {"without_the_guest": {"neighbours_ang": "2 Al at 2.525, 4 Al at 2.583, 2 Al at 2.588, 3 Ru at 2.983, 1 Ru at 2.998, 1 Ru at 3.026, 1 Ru at 3.058"}, "neighbours_ang": "1 Al at 2.593, 1 Al at 2.598, 1 Ru at 2.645, 1 Al at 2.673, 1 Al at 2.678, 1 Ru at 2.708, 2 Al at 2.723, 2 Al at 2.774, 1 Ru at 2.882, 1 Ru at 2.894, 1 Ru at 3.141", "move_off_the_site_ang": 0.24, "segregation_on_the_coarser_mesh_eV": 0.466}}, {"height_ang": -5.28, "segregation_energy_eV": {"r2SCAN": -0.007}, "r2SCAN": {"without_the_guest": {"neighbours_ang": "2 Al at 2.574, 4 Al at 2.580, 2 Al at 2.585, 3 Ru at 2.982, 2 Ru at 2.986, 1 Ru at 2.998"}, "neighbours_ang": "1 Al at 2.690, 3 Al at 2.702, 3 Al at 2.715, 1 Al at 2.729, 1 Ru at 2.848, 2 Ru at 2.854, 1 Ru at 2.876, 1 Ru at 2.887, 1 Ru at 2.893", "move_off_the_site_ang": 0.02, "segregation_on_the_coarser_mesh_eV": 0.017}}, {"height_ang": -9.5, "segregation_energy_eV": {"r2SCAN": -0.038}, "r2SCAN": {"without_the_guest": {"neighbours_ang": "8 Al at 2.584, 5 Ru at 2.982, 1 Ru at 2.985"}, "neighbours_ang": "1 Al at 2.696, 4 Al at 2.705, 3 Al at 2.715, 1 Ru at 2.852, 2 Ru at 2.862, 2 Ru at 2.880, 1 Ru at 2.891", "move_off_the_site_ang": 0.02, "segregation_on_the_coarser_mesh_eV": -0.043}}, {"height_ang": -11.61, "role": "the reference", "stands_at_eV": 0.0, "r2SCAN": {"without_the_guest": {"neighbours_ang": "8 Al at 2.583, 6 Ru at 2.983"}, "neighbours_ang": "6 Al at 2.705, 2 Al at 2.709, 2 Ru at 2.868, 4 Ru at 2.877", "move_off_the_site_ang": 0.0}}], "relaxation_volume_at_the_reference_from_the_cell's_pressure_r2SCAN_ang3": 1.0, "clean_fault_r2SCAN": {"energy_mJ_per_m2": 610, "expansion_along_the_normal_ang": 0.17, "volume_for_each_site_ang3": 13.37}, "perfect_crystal_r2SCAN": {"space_group": "Pm-3m (221)", "unstrained_cell_to_which_the_indices_refer": {"a_ang": 2.983, "b_ang": 2.983, "c_ang": 2.983, "alpha": 90.0, "beta": 90.0, "gamma": 90.0}, "bulk_modulus_at_fixed_shape_and_sites_GPa": 220}, "structures_r2SCAN": {"about": "The atoms are those nearest the guest, in Å from it, with z along the fault's normal.", "cell_ang": [[0.0, 8.438, 0.0], [-8.95, 0.0, 0.0], [-1.492, 0.559, 23.374]], "at_a_height_of_-0.97_ang": ["Si 0.000 0.000 0.000", "Ru -1.473 0.351 2.029", "Ru 1.475 0.353 2.029", "Al -1.553 2.084 -0.052", "Al 1.567 2.080 -0.053", "Al -1.556 -2.245 -0.068", "Al -1.554 -0.139 -2.249", "Al 1.572 -2.240 -0.070", "Al 1.567 -0.140 -2.244", "Ru 0.006 1.883 -2.003", "Al 0.002 -1.745 2.383", "Ru 0.005 -2.175 -2.021", "Ru -3.024 -0.118 -0.022", "Ru 3.047 -0.116 -0.019", "Al 0.000 2.478 2.295", "Ru 0.009 4.119 0.070", "Al -2.987 -1.732 2.317", "Ru -2.980 1.966 -2.131", "Al 2.989 -1.732 2.317", "Ru 2.990 1.967 -2.131", "Ru 0.007 -0.136 -4.244", "Ru -2.975 -2.251 -2.143", "Ru 2.986 -2.251 -2.143", "Al 0.000 0.396 4.312", "Al -2.979 2.489 2.308", "Al 2.984 2.490 2.307", "Ru -1.485 -3.808 2.165", "Ru 1.489 -3.809 2.163"], "at_the_reference": ["Si 0.000 0.000 0.000", "Al -1.559 2.209 -0.001", "Al 1.559 -2.209 0.001", "Al -1.559 -2.209 0.001", "Al 1.559 2.209 -0.001", "Al -1.560 -0.003 2.213", "Al 1.560 0.003 -2.213", "Al -1.562 0.003 -2.213", "Al 1.562 -0.003 2.213", "Ru -0.002 -2.028 -2.029", "Ru 0.002 2.028 2.029", "Ru 2.875 0.000 0.000", "Ru -2.875 0.000 0.000", "Ru -0.002 2.037 -2.033", "Ru 0.002 -2.037 2.033", "Ru -2.980 2.104 2.108", "Ru 2.980 -2.104 -2.108", "Ru 2.984 2.102 2.107", "Ru -2.984 -2.102 -2.107", "Ru -0.002 0.003 -4.217", "Ru 0.002 -0.003 4.217", "Ru -2.981 -2.111 2.109", "Ru 2.981 2.111 -2.109", "Ru 0.000 -4.219 0.000", "Ru -2.985 2.109 -2.108", "Ru 2.985 -2.109 2.108"]}, "notes_on_the_results": {"doubts": ["The two farthest sites differ by 0.038 eV, or 9% of the largest energy near the fault, so the reference is that uncertain."]}, "run_times": ["r²SCAN relaxation of the perfect crystal, in the DFT code (2 atoms): 15 s on 8 vCPUs (AMD EPYC).", "a search of a boundary's structures on the learned potential PET-MAD (22 atoms): 35 s on 16 vCPUs (Intel Xeon).", "r²SCAN relaxation of a fault, with single points of it and of the perfect crystal, in the DFT code (22 atoms): 581 s on 16 vCPUs (AMD EPYC).", "a search of a guest's sites and forms on the learned potential PET-MAD (132 atoms): 43 s on 16 vCPUs (AMD EPYC).", "r²SCAN runs of the wide cell without a guest, in the DFT code, 2 runs (132 atoms): 255 to 456 s each on 16 vCPUs (AMD EPYC).", "r²SCAN relaxation and single point of a guest at one site, in the DFT code, 5 runs (132 atoms): 1,064 to 1,609 s each on 16 vCPUs (AMD EPYC).", "PBEsol search for the perfect crystal's volume, in the DFT code (2 atoms): 6 s on 8 vCPUs (AMD EPYC).", "PBEsol single points on r²SCAN's structures, in the DFT code, 3 runs (132 atoms): 549 to 709 s each on 16 vCPUs (Intel Xeon).", "RPBE search for the perfect crystal's volume, in the DFT code (2 atoms): 9 s on 8 vCPUs (AMD EPYC).", "RPBE single points on r²SCAN's structures, in the DFT code, 3 runs (132 atoms): 378 to 644 s each on 16 vCPUs (AMD EPYC, Intel Xeon)."]}